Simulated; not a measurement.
{"series": "added HCl, on bare α-Al₂O₃(0001)", "what_changes": "the coverage", "about": "These values are gathered from the members' own records, and the series may have further members that aren't given here. A pair of members is compared in the methods that have both. The methods disagree on it if two put it in opposite orders, each by more than any stated margin, and it's otherwise too close to tell if one is within that margin. Signs are counted likewise. A percentage is null where the mean size is within the margin. Agreement between methods doesn't show that they're right.", "quantities": [{"quantity": "the mean energy of HCl(g) → HCl(surface, split or whole), in eV", "methods_and_checks": ["r²SCAN+rVV10, on the lowest structures that a search on learned potentials and DFT's relaxations found. A mean or a change counts from the starting surface. RPBE, rev-vdW-DF2 and HSE06 are single points on the r²SCAN+rVV10 structures and lattice, and of those only rev-vdW-DF2 has dispersion. The cell keeps the untreated lattice, so a modified layer can be strained. Energies have no zero-point, thermal or spin–orbit terms, and none is a barrier. These values haven't been checked against measurements."], "members": [{"member": "0.7 per nm², or 1/7 for each (1×1) cell of the unreconstructed face", "note": "The added atoms lie on the surface, and break none of its back bonds. Still whole: 0 of the 1 HCl.", "r²SCAN+rVV10": -2.25, "RPBE": -1.81, "rev-vdW-DF2": -2.07, "HSE06": -2.04}, {"member": "2.9 per nm², or 4/7 for each (1×1) cell of the unreconstructed face", "note": "The added atoms lie on the surface, and break none of its back bonds. Still whole: 0 of the 4 HCl. New bonds among the surface's own atoms: 3 Al–O.", "r²SCAN+rVV10": -2.19, "RPBE": -1.74, "rev-vdW-DF2": -2.02, "HSE06": -1.96}, {"member": "5.1 per nm², or 1 for each (1×1) cell of the unreconstructed face", "note": "The added atoms lie on the surface, and break none of its back bonds. Still whole: 0 of the 7 HCl.", "r²SCAN+rVV10": -2.09, "RPBE": -1.59, "rev-vdW-DF2": -1.93, "HSE06": -1.83}, {"member": "7.3 per nm², or 10/7 for each (1×1) cell of the unreconstructed face", "note": "Back bonds broken in the cell: 3. Added atoms that lie beneath a neighbour, other than H on N, O or a halogen: 2. Atoms other than H, N, O, S and halogens that lie over 1.2 Å from the starting places that they best match: 1 Al (up to 5.4 Å; 1 lifted by over 1.5 Å, and at most 4.1). Still whole: 1 of the 10 HCl.", "r²SCAN+rVV10": -1.58, "RPBE": -1.14, "rev-vdW-DF2": -1.45, "HSE06": -1.35}, {"member": "10.2 per nm², or 2 for each (1×1) cell of the unreconstructed face", "note": "Back bonds broken in the cell: 10. Added atoms that lie beneath a neighbour, other than H on N, O or a halogen: 4. Atoms other than H, N, O, S and halogens that lie over 1.2 Å from the starting places that they best match: 4 Al (up to 4.3 Å; 2 lifted by over 1.5 Å, and at most 4.1). Still whole: 1 of the 14 HCl. New bonds among the surface's own atoms: 4 Al–O.", "r²SCAN+rVV10": -1.28, "RPBE": -0.79, "rev-vdW-DF2": -1.16, "HSE06": -1.04}, {"member": "15.3 per nm², or 3 for each (1×1) cell of the unreconstructed face", "note": "Back bonds broken in the cell: 10. Added atoms that lie beneath a neighbour, other than H on N, O or a halogen: 4. Atoms other than H, N, O, S and halogens that lie over 1.2 Å from the starting places that they best match: 4 Al (up to 5.4 Å; 2 lifted by over 1.5 Å, and at most 4.9). Still whole: 8 of the 21 HCl. New bonds among the surface's own atoms: 4 Al–O.", "r²SCAN+rVV10": -0.95, "RPBE": -0.5, "rev-vdW-DF2": -0.86, "HSE06": -0.71}], "agreement": {"margin": 0.03, "all methods": {"on_each_member's_sign": {"agree": 6, "disagree": 0}, "on_each_pair's_order": {"agree": 15, "disagree": 0}}, "RPBE against r²SCAN+rVV10": {"on_each_member's_sign": {"agree": 6, "disagree": 0}, "on_each_pair's_order": {"agree": 15, "disagree": 0}, "mean_difference": 0.462, "mean_absolute_difference_as_percent_of_the_mean_size": 26.8, "mean_absolute_difference_in_changes_between_members_as_percent_of_their_mean_size": 4.6}, "rev-vdW-DF2 against r²SCAN+rVV10": {"on_each_member's_sign": {"agree": 6, "disagree": 0}, "on_each_pair's_order": {"agree": 15, "disagree": 0}, "mean_difference": 0.142, "mean_absolute_difference_as_percent_of_the_mean_size": 8.2, "mean_absolute_difference_in_changes_between_members_as_percent_of_their_mean_size": 6.5}, "HSE06 against r²SCAN+rVV10": {"on_each_member's_sign": {"agree": 6, "disagree": 0}, "on_each_pair's_order": {"agree": 15, "disagree": 0}, "mean_difference": 0.235, "mean_absolute_difference_as_percent_of_the_mean_size": 13.6, "mean_absolute_difference_in_changes_between_members_as_percent_of_their_mean_size": 3.0}}}, {"quantity": "the rise of the vacuum level over the slab's inside, in eV", "methods_and_checks": [{"for": ["0.7 per nm², or 1/7 for each (1×1) cell of the unreconstructed face", "2.9 per nm², or 4/7 for each (1×1) cell of the unreconstructed face", "5.1 per nm², or 1 for each (1×1) cell of the unreconstructed face"], "about": "r²SCAN+rVV10, on the lowest structures that a search on learned potentials and DFT's relaxations found. A mean or a change counts from the starting surface. RPBE, rev-vdW-DF2 and HSE06 are single points on the r²SCAN+rVV10 structures and lattice, and of those only rev-vdW-DF2 has dispersion. The cell keeps the untreated lattice, so a modified layer can be strained. Energies have no zero-point, thermal or spin–orbit terms, and none is a barrier. These values haven't been checked against measurements."}, {"for": ["7.3 per nm², or 10/7 for each (1×1) cell of the unreconstructed face", "10.2 per nm², or 2 for each (1×1) cell of the unreconstructed face", "15.3 per nm², or 3 for each (1×1) cell of the unreconstructed face"], "about": "r²SCAN+rVV10, on the lowest structures that a search on learned potentials and DFT's relaxations found. A mean or a change counts from the starting surface. RPBE, rev-vdW-DF2 and HSE06 are single points on the r²SCAN+rVV10 structures and lattice, and of those only rev-vdW-DF2 has dispersion. The cell keeps the untreated lattice, so a modified layer can be strained. Energies have no zero-point, thermal or spin–orbit terms, and none is a barrier. These values haven't been checked against measurements. A rebuilt layer's shift of levels depends on the structure that its search ended in, which all the methods share. In 76 such layers a second search moved it by a mean 22% (0.24 eV) in r²SCAN+rVV10, and by up to 2 eV, with a change of sign. It moved 78 plain overlayers' shifts by a mean 4%, and seven of those by 0.05 to 0.5 eV."}], "members": [{"member": "0.7 per nm², or 1/7 for each (1×1) cell of the unreconstructed face", "r²SCAN+rVV10": 0.66, "RPBE": 0.66, "rev-vdW-DF2": 0.63, "HSE06": 0.68}, {"member": "2.9 per nm², or 4/7 for each (1×1) cell of the unreconstructed face", "r²SCAN+rVV10": 2.04, "RPBE": 2.02, "rev-vdW-DF2": 1.92, "HSE06": 2.09}, {"member": "5.1 per nm², or 1 for each (1×1) cell of the unreconstructed face", "r²SCAN+rVV10": 2.55, "RPBE": 2.53, "rev-vdW-DF2": 2.37, "HSE06": 2.62}, {"member": "7.3 per nm², or 10/7 for each (1×1) cell of the unreconstructed face", "r²SCAN+rVV10": 2.5, "RPBE": 2.49, "rev-vdW-DF2": 2.33, "HSE06": 2.58}, {"member": "10.2 per nm², or 2 for each (1×1) cell of the unreconstructed face", "r²SCAN+rVV10": 2.02, "RPBE": 2.04, "rev-vdW-DF2": 1.87, "HSE06": 2.12}, {"member": "15.3 per nm², or 3 for each (1×1) cell of the unreconstructed face", "r²SCAN+rVV10": 2.2, "RPBE": 2.22, "rev-vdW-DF2": 2.04, "HSE06": 2.31}], "agreement": {"margin": 0.03, "all methods": {"on_each_member's_sign": {"agree": 6, "disagree": 0}, "on_each_pair's_order": {"agree": 14, "disagree": 0, "too_close_to_tell": 1}}, "RPBE against r²SCAN+rVV10": {"on_each_member's_sign": {"agree": 6, "disagree": 0}, "on_each_pair's_order": {"agree": 14, "disagree": 0, "too_close_to_tell": 1}, "mean_difference": -0.00167, "mean_absolute_difference_as_percent_of_the_mean_size": 0.8, "mean_absolute_difference_in_changes_between_members_as_percent_of_their_mean_size": 3.0}, "rev-vdW-DF2 against r²SCAN+rVV10": {"on_each_member's_sign": {"agree": 6, "disagree": 0}, "on_each_pair's_order": {"agree": 14, "disagree": 0, "too_close_to_tell": 1}, "mean_difference": -0.135, "mean_absolute_difference_as_percent_of_the_mean_size": 6.8, "mean_absolute_difference_in_changes_between_members_as_percent_of_their_mean_size": 8.2}, "HSE06 against r²SCAN+rVV10": {"on_each_member's_sign": {"agree": 6, "disagree": 0}, "on_each_pair's_order": {"agree": 14, "disagree": 0, "too_close_to_tell": 1}, "mean_difference": 0.0717, "mean_absolute_difference_as_percent_of_the_mean_size": 3.6, "mean_absolute_difference_in_changes_between_members_as_percent_of_their_mean_size": 5.5}}}, {"quantity": "the energy to take off AlCl₃(g), in eV", "methods_and_checks": ["r²SCAN+rVV10. Each value is one local removal from the lowest structure that a search found, with ligands from within 5 Å. What stays behind was only relaxed, so a value is an upper bound, and can jump by several eV between members with the atom that was within reach and how well its hole heals. All the methods share those structures, so their agreement doesn't make such a jump a trend in etching. None has been checked against a measurement. RPBE, rev-vdW-DF2 and HSE06 are single points on the r²SCAN+rVV10 structures and lattice, and of those only rev-vdW-DF2 has dispersion. The cell keeps the untreated lattice, so a modified layer can be strained. Energies have no zero-point, thermal or spin–orbit terms, and none is a barrier."], "members": [{"member": "2.9 per nm², or 4/7 for each (1×1) cell of the unreconstructed face", "note": "Bonds cut: 6 Al–O and 3 Al–Cl. It had none of its 3 ligands, and took 3 from other atoms.", "r²SCAN+rVV10": 7.35, "RPBE": 6.22, "rev-vdW-DF2": 7.1, "HSE06": 6.53}, {"member": "5.1 per nm², or 1 for each (1×1) cell of the unreconstructed face", "note": "Bonds cut: 3 Al–O and 2 Al–Cl. It had 1 of its 3 ligands, and took 2 from other atoms.", "r²SCAN+rVV10": 6.21, "RPBE": 4.47, "rev-vdW-DF2": 5.81, "HSE06": 5.22}, {"member": "7.3 per nm², or 10/7 for each (1×1) cell of the unreconstructed face", "note": "Bonds cut: 1 Al–Cl. It had 3 of its 3 ligands already.", "r²SCAN+rVV10": 1.18, "RPBE": 0.22, "rev-vdW-DF2": 1.06, "HSE06": 0.64}, {"member": "10.2 per nm², or 2 for each (1×1) cell of the unreconstructed face", "note": "Bonds cut: 1 Al–Cl. It had 3 of its 3 ligands already.", "r²SCAN+rVV10": 1.25, "RPBE": 0.13, "rev-vdW-DF2": 1.09, "HSE06": 0.64}, {"member": "15.3 per nm², or 3 for each (1×1) cell of the unreconstructed face", "note": "Bonds cut: 4 Al–Cl and 1 Cl–H. It had 3 of its 3 ligands, but by the net change it left 2 of those behind, and took 2 from other atoms.", "r²SCAN+rVV10": 1.03, "RPBE": -0.16, "rev-vdW-DF2": 0.85, "HSE06": 0.46}], "agreement": {"margin": 0.03, "all methods": {"on_each_member's_sign": {"agree": 4, "disagree": 1}, "on_each_pair's_order": {"agree": 9, "disagree": 1}}, "RPBE against r²SCAN+rVV10": {"on_each_member's_sign": {"agree": 4, "disagree": 1}, "on_each_pair's_order": {"agree": 9, "disagree": 1}, "mean_difference": -1.23, "mean_absolute_difference_as_percent_of_the_mean_size": 36.1, "mean_absolute_difference_in_changes_between_members_as_percent_of_their_mean_size": 9.2}, "rev-vdW-DF2 against r²SCAN+rVV10": {"on_each_member's_sign": {"agree": 5, "disagree": 0}, "on_each_pair's_order": {"agree": 9, "disagree": 0, "too_close_to_tell": 1}, "mean_difference": -0.222, "mean_absolute_difference_as_percent_of_the_mean_size": 6.5, "mean_absolute_difference_in_changes_between_members_as_percent_of_their_mean_size": 3.7}, "HSE06 against r²SCAN+rVV10": {"on_each_member's_sign": {"agree": 5, "disagree": 0}, "on_each_pair's_order": {"agree": 9, "disagree": 0, "too_close_to_tell": 1}, "mean_difference": -0.706, "mean_absolute_difference_as_percent_of_the_mean_size": 20.7, "mean_absolute_difference_in_changes_between_members_as_percent_of_their_mean_size": 6.5}}}, {"quantity": "the energy to take off H₂O(g), in eV", "methods_and_checks": ["r²SCAN+rVV10. Each value is one local removal from the lowest structure that a search found, with ligands from within 5 Å. What stays behind was only relaxed, so a value is an upper bound, and can jump by several eV between members with the atom that was within reach and how well its hole heals. All the methods share those structures, so their agreement doesn't make such a jump a trend in etching. None has been checked against a measurement. RPBE, rev-vdW-DF2 and HSE06 are single points on the r²SCAN+rVV10 structures and lattice, and of those only rev-vdW-DF2 has dispersion. The cell keeps the untreated lattice, so a modified layer can be strained. Energies have no zero-point, thermal or spin–orbit terms, and none is a barrier."], "members": [{"member": "2.9 per nm², or 4/7 for each (1×1) cell of the unreconstructed face", "note": "Bonds cut: 3 Al–O and 1 O–H. It had 1 of its 2 ligands, and took 1 from other atoms.", "r²SCAN+rVV10": 2.97, "RPBE": 1.78, "rev-vdW-DF2": 2.62, "HSE06": 2.51}, {"member": "5.1 per nm², or 1 for each (1×1) cell of the unreconstructed face", "note": "Bonds cut: 3 Al–O and 2 O–H. It had none of its 2 ligands, and took 2 from other atoms.", "r²SCAN+rVV10": 2.7, "RPBE": 1.46, "rev-vdW-DF2": 2.36, "HSE06": 2.21}, {"member": "7.3 per nm², or 10/7 for each (1×1) cell of the unreconstructed face", "note": "Bonds cut: 2 Al–O and 1 O–H. It had 1 of its 2 ligands, and took 1 from other atoms.", "r²SCAN+rVV10": 2.26, "RPBE": 1.57, "rev-vdW-DF2": 2.05, "HSE06": 2.01}, {"member": "10.2 per nm², or 2 for each (1×1) cell of the unreconstructed face", "note": "Bonds cut: 2 Al–O and 1 O–H. It had 1 of its 2 ligands, and took 1 from other atoms.", "r²SCAN+rVV10": 1.98, "RPBE": 1.03, "rev-vdW-DF2": 1.8, "HSE06": 1.53}, {"member": "15.3 per nm², or 3 for each (1×1) cell of the unreconstructed face", "note": "Bonds cut: 2 Al–O and 1 Cl–H. It had 1 of its 2 ligands, and took 1 from other atoms.", "r²SCAN+rVV10": 1.09, "RPBE": 0.85, "rev-vdW-DF2": 0.99, "HSE06": 0.9}], "agreement": {"margin": 0.03, "all methods": {"on_each_member's_sign": {"agree": 5, "disagree": 0}, "on_each_pair's_order": {"agree": 9, "disagree": 1}}, "RPBE against r²SCAN+rVV10": {"on_each_member's_sign": {"agree": 5, "disagree": 0}, "on_each_pair's_order": {"agree": 9, "disagree": 1}, "mean_difference": -0.862, "mean_absolute_difference_as_percent_of_the_mean_size": 39.2, "mean_absolute_difference_in_changes_between_members_as_percent_of_their_mean_size": 55.8}, "rev-vdW-DF2 against r²SCAN+rVV10": {"on_each_member's_sign": {"agree": 5, "disagree": 0}, "on_each_pair's_order": {"agree": 10, "disagree": 0}, "mean_difference": -0.236, "mean_absolute_difference_as_percent_of_the_mean_size": 10.7, "mean_absolute_difference_in_changes_between_members_as_percent_of_their_mean_size": 14.7}, "HSE06 against r²SCAN+rVV10": {"on_each_member's_sign": {"agree": 5, "disagree": 0}, "on_each_pair's_order": {"agree": 10, "disagree": 0}, "mean_difference": -0.368, "mean_absolute_difference_as_percent_of_the_mean_size": 16.7, "mean_absolute_difference_in_changes_between_members_as_percent_of_their_mean_size": 18.1}}}]}